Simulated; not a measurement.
{"property": "nucleation of a metal on a surface: a small cluster", "metal": "Nb", "atoms": 3, "substrate": "Ru(0001), with a quarter layer of O in hcp hollows (2×2)", "series": ["Nb clusters on Ru(0001), with a quarter layer of O in hcp hollows (2×2), by the number of atoms", "Clusters of 3 atoms on Ru(0001), with a quarter layer of O in hcp hollows (2×2), by the metal", "Clusters of 3 Nb atoms, by the substrate"], "slab": "The slab was cut from the bulk crystal, with 4 atomic layers. The lowest 2 are held at the bulk's places. Its cell has 68 atoms.", "method": "Plane-wave PAW DFT, with a dipole correction, a 3×3 k-mesh and 0.15 eV of Gaussian smearing, from which the energies are extrapolated to none. r²SCAN+rVV10 (cutoff 570 eV) chose the structures. RPBE (510 eV) and PBEsol (510 eV) relaxed those again wherever they give a value, with no wider search. All are on r²SCAN+rVV10's lattice. In the DFT code each final energy had a search for lower electronic states with collinear spins, which doesn't try every magnetic order. There is no spin–orbit, zero-point or thermal term, and no vibrations were calculated. The free atom is in each method's lowest state, which needn't be the real atom's.", "search": "The learned potentials PET-MAD-S v1.6.0 and PET-OMat-S v1.0.0 (with D3) and a third one relaxed 594 random, grown and altered starts, some of them as deep as the lone adatom, and any that split or came within 4.3 Å of its periodic image was dropped. r²SCAN+rVV10 at 450 eV on a 2×2 k-mesh shifted off Γ began to relax 12 of their low structures, and went on with 3, of which 2 had the full settings. A potential also chose some of the relaxations' steps, but every structure here ends on DFT's own forces (at most 0.06 eV/Å, or 0.08 in the other relaxed methods). The lone adatom was relaxed from a structure that another search had found.", "definitions": "On the learned potentials most of this metal's clusters break bonds of this surface, so flat and heaped ones aren't compared. The energies are of the lowest structure that was met by relaxing clusters onto the surface, and include any reaction, so the binding against free atoms is only a lower bound. A positive binding is a gain.", "known_errors": "This method missed our own marks against measurements. In r²SCAN+rVV10, dimers' binding on metals had a median error of 47% (0.09 eV; always guessing the measured median gives 34%), too strong in 6 of 14, with the right sign in 10 of 11 changes over 0.1 eV. Lone atoms' binding, nearly all on metals, had a median error of 26% (0.53 eV; always guessing the measured median gives 15%), too strong in 21 of 26, with the right sign in 48 of 62 changes over 0.1 eV. Whether the flat cluster of six is the lower gave the observed wetting in 50 of 59 pairs, and wrongly said 'wets' in 9 and 'does not wet' in 0, while guessing that metals alone are wetted gets 50. No nitride, silica or passivated face was among these. A search of twice the effort from another seed, on 5 random pairs of this sort, ended over 0.1 eV lower for 3 of 10 structures and as much higher for 1 (by at most 0.6 eV, or 4% of that one's binding against free atoms).", "doubts": ["Some of these results are doubtful; see the notes after them."], "energies_eV": {"binding per atom, against lone adatoms": {"r²SCAN+rVV10": 0.85, "RPBE": 0.58, "PBEsol": 0.91}, "energy per atom over the bulk metal": {"r²SCAN+rVV10": -1.57, "RPBE": -1.63, "PBEsol": -1.33}, "binding per atom, against free atoms": {"r²SCAN+rVV10": 8.33, "RPBE": 8.02, "PBEsol": 9.03}}, "agreement_on_the_sign": {"binding per atom, against lone adatoms": "all 3 methods agree"}, "structures_in_r²SCAN+rVV10": {"surface_cell_ang": [[10.79, 0.0], [-5.39, 9.34]], "lowest": {"shape": "planar", "distances_between_neighbours_ang": [3.01, 3.2], "each_atom's_nearest_in_the_slab_ang": ["O 1.90, O 1.91", "O 1.82, O 1.96", "O 1.80, O 1.94"], "heights_over_the_clean_slab's_highest_atom_but_H_ang": [1.05, 0.9, 0.9], "slab_bonds_parted": {"O–Ru": 10}, "largest_move_of_a_slab_atom_but_H_ang": 3.74, "bader_charge_e": 5.48, "atoms'_Hirshfeld_moments_muB": [0.0, 0.0, 0.0], "moment_of_the_cell_muB": 0.0, "work_function_eV": 4.66, "binding_within_the_cluster_lifted_off_and_frozen_eV": 2.66, "binding_of_that_frozen_cluster_to_the_slab_eV": 22.34, "distance_to_its_periodic_image_ang": 5.5, "atoms_from_its_middle_ang": ["Nb 0.92 0.51 0.10", "Nb 0.99 -2.49 -0.05", "Nb -1.92 1.98 -0.05"], "nearest_slab_atoms_ang": ["O -2.05 3.78 -0.02", "O -0.62 -3.33 -0.01", "O 1.63 -0.98 1.03", "O -0.57 1.19 1.09", "Ru 2.04 -3.22 -2.14", "Ru -0.68 1.44 -2.13", "Ru 0.57 -0.85 -2.02", "Ru 1.96 1.50 -2.06", "Ru -3.50 1.40 -2.09", "Ru -2.09 3.87 -2.11", "Ru -0.79 -3.25 -2.09"]}}, "lone_adatom": {"binding_against_the_free_atom_eV": {"r²SCAN+rVV10": 7.49, "RPBE": 7.44, "PBEsol": 8.12}, "in_r²SCAN+rVV10": {"each_atom's_nearest_in_the_slab_ang": ["O 1.87, O 1.87, O 1.87"], "heights_over_the_clean_slab's_highest_atom_but_H_ang": [0.92], "slab_bonds_parted": {"O–Ru": 7}, "largest_move_of_a_slab_atom_but_H_ang": 2.91, "bader_charge_e": 2.18, "atoms'_Hirshfeld_moments_muB": [0.0], "moment_of_the_cell_muB": 0.0, "work_function_eV": 5.01}}, "free_atom's_unpaired_electrons": {"r²SCAN+rVV10": 5.0, "RPBE": 5.0, "PBEsol": 5.0}, "bulk_metal_cohesive_energy_eV": {"r²SCAN+rVV10": 6.76, "RPBE": 6.39, "PBEsol": 7.7}, "clean_slab_in_r²SCAN+rVV10": {"work_function_eV": 5.3}, "other_runs": "Those of the lone adatom, the clean slab and the other references are in this pair's record of two atoms, and each smaller cluster's in its own.", "notes_on_the_results": {"doubts": ["On the learned potentials, bonds of the slab parted under 94% of the clusters of four that were let down on it. Such structures are many, so a lower one may well have been missed, for the lone adatom too.", "With 3 Nb a learned potential gave a lower structure that came too near its periodic image, such as an endless chain, so a larger cell may hold a lower and longer shape.", "The program questioned the state or energy of the free atom in PBEsol (fractionally_occupied_shell).", "The clean slab is magnetic in r²SCAN+rVV10, which may be an artefact, and the energies there include whatever of that magnetism the metal quenches."]}, "run_times": ["relaxations with a learned potential, and not DFT, 2 runs (71 atoms): 13 to 20 s each on one shared H100.", "search for a cluster's structures on the learned potential PET-MAD-S v1.6.0 (71 atoms): 912 s on 8 vCPUs (Intel Xeon).", "search for a cluster's structures on the learned potential PET-OMat-S v1.0.0 (71 atoms): 672 s on 8 vCPUs (Intel Xeon).", "r²SCAN+rVV10 points of a first look at a cluster, in the DFT code, 4 runs (71 atoms): 11 to 14 s each on one H100.", "r²SCAN+rVV10 points of a first look at a cluster (first steps chosen on PET-MAD-S v1.6.0, corrected to them), in the DFT code, 5 runs (71 atoms): 19 to 25 s each on one H100.", "r²SCAN+rVV10 points of a first look at a cluster (first steps chosen on PET-OMat-S v1.0.0, corrected to them), in the DFT code, 3 runs (71 atoms): 21 to 25 s each on one H100.", "r²SCAN+rVV10 points that relax a cluster, with the search for lower states (first steps chosen on PET-MAD-S v1.6.0, corrected to them), in the DFT code, 2 runs (71 atoms): 107 to 129 s each on one H100.", "search for a cluster's structures at the lone adatom's depth, on the learned potential PET-MAD-S v1.6.0 (71 atoms): 107 s on 16 vCPUs (Intel Xeon).", "search for a cluster's structures at the lone adatom's depth, on the learned potential PET-OMat-S v1.0.0 (71 atoms): 73 s on 16 vCPUs (AMD EPYC).", "RPBE points that relax a cluster, with the search for lower states (first steps chosen on PET-MAD-S v1.6.0, corrected to them), in the DFT code (71 atoms): 37 s on one H100.", "PBEsol points that relax a cluster, with the search for lower states (first steps chosen on PET-MAD-S v1.6.0, corrected to them), in the DFT code (71 atoms): 31 s on one H100.", "r²SCAN+rVV10 single points of a cluster lifted off its slab, with the search for lower states, in the DFT code (3 atoms): 59 s on one H100."]}